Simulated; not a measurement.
{"material": "Pm-3m CsBr(110) on Pmc2₁ AlInN₂(100) [wurtzite (11-20)]", "family": "junctions of semiconductors and insulators", "design": {"substrate": "AlInN2", "film": "CsBr", "fit": 1}, "method": "One abrupt interface between two stoichiometric slabs in vacuum, at 0 K, with the film strained to the substrate. Indices are on the axes of each space group's standard setting. Each crystal was relaxed beforehand in r²SCAN+rVV10 in VASP. The learned potential PET-MAD ranked its faces and endings, and with D3 chose the arrangement, and but for magnetic metals and some other magnets set the film's thinning and inner displacements and each slab's far face, which DFT holds as they are. r²SCAN+rVV10 in our DFT code (PAW, 480 eV, dipole correction) relaxed up to 6 Å on each side of the interface, and the same atoms of each slab alone, for up to three pairs of endings. The values are those of the pair with the highest work of separation less the cost of its two cuts, which is the potential's less what the bare slabs gain in DFT. Band edges are those of the unstrained bulk crystals in HSE06, plus any spin–orbit shift from r²SCAN in VASP, lined up by the atoms' potentials in each slab's middle, and followed to the interface along any field there.", "check_against_measurements": {"summary": "The valence offsets were compared with published measurements on 103 pairs, whatever face was measured, and the conduction offsets on 40, many of them derived from measured gaps. They were 0.91 and 0.93 eV off (root mean square). Half of the valence offsets were within 0.38 eV, but 19 missed by over 1 eV, and the worst by 3.9 eV. Sorted afterwards, those with a face that is said to be made neutral by a partly filled plane, or with a warning of a field, did no better than predicting no change, and those with a gap of over 6 eV were about 1.2 eV off. The work and the dipole are unchecked. About a fifth of the library was added after this comparison: most of its magnets, ordered alloys and semimetals, every crystal of over 24 atoms, and those with Pr, Nd or a noble gas.", "properties": {"valence offset": {"bar": "missed, with a mean error in a change of 0.92 eV, against a bar of 0.35 and 1.76 for predicting no change", "least_change_taken_as_resolved": "0.95 eV"}, "conduction offset": {"bar": "missed, with a mean error in a change of 0.70 eV, against a bar of 0.35 and 1.42 for predicting no change", "least_change_taken_as_resolved": "0.95 eV"}}}, "warnings": ["Under this face, AlInN₂'s ordered cell has planes with unlike shares of In and Al, where a random alloy's are alike. So its bare levels and the values belong to this ordering and ending, and needn't be the alloy's.", "AlInN₂ is a small ordered cell, which stands for a crystal whose mixed atoms are usually disordered. Its gap and band edges may differ from a random one's by a few tenths of an eV.", "Nothing tests how far the two crystals would react in time, or whether this interface could be grown. Other faces, endings or oxygen contents can give very different values."], "caution": "Some of these results are doubtful; see the notes after them.", "substrate": {"formula": "AlInN2", "space_group": "Pmc2_1", "lattice_lengths_A": [3.288, 5.762, 5.368], "face": "(100)", "cells_in_the_ending": 1, "outer_planes_before_relaxing": "Al₂N₂, In₂N₂ at 1.6 Å", "on_the_relaxed_bare_face": "each element's outermost atom lies at a depth of 0.0 Å for N, 0.3 Å for Al and 1.6 Å for In", "hse06_gap_eV": 2.51, "r2scan_rvv10_gap_without_spin_orbit_coupling_eV": 1.75, "spin_orbit_coupling_included": true, "bare_ionisation_energy_eV": 6.79, "bare_electron_affinity_eV": 4.28}, "film": {"formula": "CsBr", "space_group": "Pm-3m", "lattice_lengths_A": [4.271, 4.271, 4.271], "face": "(110)", "cells_in_the_ending": 1, "outer_planes_before_relaxing": "CsBr, CsBr at 3.0 Å", "on_the_relaxed_bare_face": "each element's outermost atom lies at a depth of 0.0 Å for Br and 0.0 Å for Cs", "note": "The lattice lengths are the unstrained crystal's, and the bare levels the strained film's.", "hse06_gap_eV": 5.57, "r2scan_rvv10_gap_without_spin_orbit_coupling_eV": 5.26, "spin_orbit_coupling_included": true, "bare_ionisation_energy_eV": 6.1, "bare_electron_affinity_eV": 0.53}, "fit": "5 cells of CsBr(110) on 4 of AlInN₂(100), with [1-10] along [010], in 123.7 Å² and 252 atoms; the film is strained by +0.5% and −4.6% in the plane and +1.6% along its normal", "values": {"valence_offset_eV": -1.14, "conduction_offset_eV": 1.91, "work_of_separation_J_per_m2": 0.44, "shortest_distance_across_A": 2.51, "interface_dipole_eV": -1.83, "alignment": "straddling (type I), with the lower conduction edge in AlInN₂ and the higher valence edge in AlInN₂"}, "standard_errors": {}, "definitions": {"valence_offset_eV": "The film's valence edge less the substrate's.", "conduction_offset_eV": "The film's conduction edge less the substrate's.", "work_of_separation_J_per_m2": "The energy to part the interface into two relaxed slabs, with the film still strained.", "shortest_distance_across_A": "The shortest distance between an atom of the substrate and one of the film.", "interface_dipole_eV": "How far joining raises the film's levels against the substrate's, from where a common vacuum level puts them."}, "search": ["the learned potential PET-MAD, with D3's dispersion, relaxed 32 placings of 2 pairs of endings, and has a work of separation of 0.41 J/m² for this one", "AlInN₂ ends, before relaxing and in one cell of its face, in Al₂N₂, In₂N₂ at 1.6 Å", "CsBr ends, before relaxing and in one cell of its face, in CsBr, CsBr at 3.0 Å", "AlInN₂'s indices are on its ordered cell's axes, and its (100) is the (11-20) face of its parent wurtzite"], "other_endings": ["in the same DFT with AlInN₂ ending in In₂N₂, Al₂N₂ at 1.6 Å, which ranks 0.02 J/m² behind: valence offset −1.28 eV, conduction offset +1.78 eV, dipole −0.89 eV and work of separation 0.42 J/m², with a bare ionisation energy of 5.72 eV for AlInN₂ and Br–In nearest across (its joined cell's furthest atom, of Br, moved 0.28 Å)"], "bonding": "shortest distance across 2.51 Å (Br–Al, the film's atom first); contacts within 1.17 times their covalent radii and 0.7 Å of both atoms' shortest: Br–Al 1.6 per nm² at 2.51 Å, Cs–N 5.7 per nm² at 3.16–3.53 Å, Cs–Al 4.8 per nm² at 3.50–4.02 Å", "structure": {"cell_A": [[0.0, 5.762, 0.0], [-21.473, 0.0, 0.0], [0.0, 0.0, 50.4]], "symbols": "In In N N Al Al N N In In N N Al Al N N In In N N Al Al N N In In N N Al Al N N In In N N Al Al N N In In N N Al Al N N In In N N Al Al N N In In N N Al Al N N In In N N Al Al N N In In N N Al Al N N In In N N Al Al N N In In N N Al Al N N In In N N Al Al N N In In N N Al Al N N In In N N Al Al N N In In N N Al Al N N In In N N Al Al N N In In N N Al Al N N In In N N Al Al N N In In N N Al Al N N In In N N Al Al N N In In N N Al Al N N In In N N Al Al N N In In N N Al Al N N Cs Br Cs Br Cs Br Cs Br Cs Br Cs Br Cs Br Cs Br Cs Br Cs Br Cs Br Cs Br Cs Br Cs Br Cs Br Cs Br Cs Br Cs Br Cs Br Cs Br Cs Br Cs Br Cs Br Cs Br Cs Br Cs Br Cs Br Cs Br Cs Br Cs Br", "substrate_atoms": 192, "positions_from_the_learned_potential_A": [[-16.03, 4.85, 6.96], [-13.35, 0.91, 6.96], [-13.98, 4.69, 6.92], [-11.29, 1.07, 6.92], [-13.43, 3.81, 8.48], [-16.12, 1.95, 8.48], [-11.55, 3.65, 8.46], [-14.24, 2.11, 8.46], [-16.11, 4.75, 10.14], [-13.43, 1.01, 10.14], [-13.93, 4.67, 10.15], [-11.25, 1.1, 10.15], [-13.41, 3.81, 11.78], [-16.09, 1.96, 11.78], [-11.53, 3.65, 11.78], [-14.22, 2.11, 11.78], [-16.1, 4.75, 13.42], [-13.42, 1.01, 13.42], [-13.92, 4.67, 13.42], [-11.24, 1.09, 13.42], [-13.41, 3.81, 15.07], [-16.09, 1.96, 15.07], [-11.53, 3.65, 15.07], [-14.22, 2.11, 15.07], [-16.1, 4.75, 16.71], [-13.42, 1.01, 16.71], [-13.92, 4.67, 16.71], [-11.24, 1.09, 16.71], [-13.41, 3.81, 18.36], [-16.09, 1.96, 18.36], [-11.53, 3.65, 18.36], [-14.22, 2.11, 18.36], [-16.1, 4.75, 20.0], [-13.42, 1.01, 20.0], [-13.92, 4.67, 20.0], [-11.24, 1.09, 20.0], [-13.4, 3.82, 21.64], [-16.08, 1.98, 21.59], [-11.51, 3.67, 21.66], [-14.2, 2.11, 21.66], [-16.09, 4.8, 23.38], [-13.44, 1.06, 23.41], [-13.92, 4.73, 23.26], [-11.27, 1.07, 23.21], [-13.4, 3.78, 24.82], [-16.01, 2.19, 24.55], [-11.6, 3.61, 24.97], [-14.29, 2.19, 24.97], [-10.67, 4.85, 6.96], [-7.98, 0.91, 6.96], [-8.61, 4.69, 6.92], [-5.93, 1.07, 6.92], [-8.06, 3.81, 8.48], [-10.75, 1.95, 8.48], [-6.18, 3.65, 8.46], [-8.87, 2.11, 8.46], [-10.75, 4.75, 10.14], [-8.06, 1.01, 10.14], [-8.56, 4.67, 10.15], [-5.88, 1.1, 10.15], [-8.04, 3.81, 11.78], [-10.73, 1.96, 11.78], [-6.16, 3.65, 11.78], [-8.85, 2.11, 11.78], [-10.73, 4.75, 13.42], [-8.05, 1.01, 13.42], [-8.55, 4.67, 13.42], [-5.87, 1.09, 13.42], [-8.04, 3.81, 15.07], [-10.73, 1.96, 15.07], [-6.16, 3.65, 15.07], [-8.85, 2.11, 15.07], [-10.73, 4.75, 16.71], [-8.05, 1.01, 16.71], [-8.55, 4.67, 16.71], [-5.87, 1.09, 16.71], [-8.04, 3.81, 18.36], [-10.73, 1.96, 18.36], [-6.16, 3.65, 18.36], [-8.85, 2.11, 18.36], [-10.73, 4.75, 20.0], [-8.05, 1.01, 20.0], [-8.55, 4.67, 20.0], [-5.87, 1.09, 20.0], [-8.03, 3.78, 21.6], [-10.71, 1.96, 21.6], [-6.15, 3.66, 21.67], [-8.82, 2.07, 21.68], [-10.79, 4.77, 23.38], [-8.04, 0.94, 23.38], [-8.6, 4.66, 23.22], [-5.86, 1.02, 23.26], [-7.97, 3.55, 24.55], [-10.65, 2.16, 24.56], [-6.25, 3.54, 24.97], [-8.92, 2.08, 24.97], [-5.3, 4.85, 6.96], [-2.61, 0.91, 6.96], [-3.24, 4.69, 6.92], [-0.56, 1.07, 6.92], [-2.69, 3.81, 8.48], [-5.38, 1.95, 8.48], [-0.81, 3.65, 8.46], [-3.5, 2.11, 8.46], [-5.38, 4.75, 10.14], [-2.69, 1.01, 10.14], [-3.19, 4.67, 10.15], [-0.51, 1.1, 10.15], [-2.67, 3.81, 11.78], [-5.36, 1.96, 11.78], [-0.8, 3.65, 11.78], [-3.48, 2.11, 11.78], [-5.36, 4.75, 13.42], [-2.68, 1.01, 13.42], [-3.18, 4.67, 13.42], [-0.5, 1.09, 13.42], [-2.67, 3.81, 15.07], [-5.36, 1.96, 15.07], [-0.8, 3.65, 15.07], [-3.48, 2.11, 15.07], [-5.36, 4.75, 16.71], [-2.68, 1.01, 16.71], [-3.18, 4.67, 16.71], [-0.5, 1.09, 16.71], [-2.67, 3.81, 18.36], [-5.36, 1.96, 18.36], [-0.8, 3.65, 18.36], [-3.48, 2.11, 18.36], [-5.36, 4.75, 20.0], [-2.68, 1.01, 20.0], [-3.18, 4.67, 20.0], [-0.5, 1.09, 20.0], [-2.67, 3.8, 21.59], [-5.35, 1.94, 21.64], [-0.78, 3.68, 21.67], [-3.46, 2.09, 21.66], [-5.39, 4.69, 23.42], [-2.75, 0.99, 23.37], [-3.2, 4.69, 23.21], [-0.55, 1.09, 23.22], [-2.58, 3.6, 24.56], [-5.33, 1.97, 24.83], [-0.84, 3.66, 24.99], [-3.52, 2.15, 24.96], [-21.4, 4.85, 6.96], [-18.72, 0.91, 6.96], [-19.35, 4.69, 6.92], [-16.66, 1.07, 6.92], [-18.8, 3.81, 8.48], [-0.01, 1.95, 8.48], [-16.92, 3.65, 8.46], [-19.6, 2.11, 8.46], [-0.01, 4.75, 10.14], [-18.8, 1.01, 10.14], [-19.3, 4.67, 10.15], [-16.61, 1.1, 10.15], [-18.78, 3.81, 11.78], [-21.46, 1.96, 11.78], [-16.9, 3.65, 11.78], [-19.58, 2.11, 11.78], [-21.47, 4.75, 13.42], [-18.78, 1.01, 13.42], [-19.29, 4.67, 13.42], [-16.6, 1.09, 13.42], [-18.78, 3.81, 15.07], [-21.46, 1.96, 15.07], [-16.9, 3.65, 15.07], [-19.58, 2.11, 15.07], [-21.47, 4.75, 16.71], [-18.78, 1.01, 16.71], [-19.29, 4.67, 16.71], [-16.6, 1.09, 16.71], [-18.78, 3.81, 18.36], [-21.46, 1.96, 18.36], [-16.9, 3.65, 18.36], [-19.58, 2.11, 18.36], [-21.47, 4.75, 20.0], [-18.78, 1.01, 20.0], [-19.29, 4.67, 20.0], [-16.6, 1.09, 20.0], [-18.77, 3.8, 21.61], [-21.46, 1.97, 21.6], [-16.88, 3.68, 21.67], [-19.57, 2.09, 21.67], [-0.03, 4.8, 23.36], [-18.81, 0.99, 23.38], [-19.33, 4.69, 23.23], [-16.65, 1.08, 23.21], [-18.72, 3.61, 24.6], [-21.41, 2.17, 24.57], [-16.98, 3.65, 24.95], [-19.67, 2.13, 24.98], [-20.7, 5.73, 43.45], [-1.38, 2.85, 43.48], [-20.7, 2.86, 40.39], [-1.38, 5.74, 40.41], [-20.7, 5.73, 37.31], [-1.38, 2.85, 37.31], [-20.7, 2.85, 34.24], [-1.38, 5.73, 34.24], [-20.69, 0.0, 31.1], [-1.38, 2.9, 31.26], [-20.72, 2.93, 28.03], [-1.43, 0.1, 28.24], [-3.52, 5.73, 43.45], [-5.67, 2.85, 43.48], [-3.52, 2.86, 40.39], [-5.67, 5.74, 40.41], [-3.53, 5.73, 37.31], [-5.67, 2.85, 37.31], [-3.53, 2.85, 34.24], [-5.67, 5.73, 34.24], [-3.45, 0.02, 31.18], [-5.68, 2.88, 30.98], [-3.46, 2.97, 27.99], [-5.74, 0.51, 26.82], [-7.82, 5.73, 43.45], [-9.97, 2.85, 43.48], [-7.81, 2.86, 40.39], [-9.97, 5.74, 40.41], [-7.82, 5.73, 37.31], [-9.97, 2.85, 37.31], [-7.82, 2.85, 34.24], [-9.97, 5.73, 34.24], [-7.86, 5.73, 31.18], [-9.97, 2.82, 31.28], [-7.94, 2.85, 27.97], [-9.97, 5.65, 28.32], [-12.11, 5.73, 43.45], [-14.26, 2.85, 43.48], [-12.11, 2.86, 40.39], [-14.26, 5.74, 40.41], [-12.11, 5.73, 37.31], [-14.26, 2.85, 37.31], [-12.11, 2.85, 34.24], [-14.26, 5.73, 34.24], [-12.07, 5.68, 31.18], [-14.26, 2.81, 30.98], [-12.05, 2.65, 27.97], [-14.09, 5.17, 26.8], [-16.41, 5.73, 43.45], [-18.56, 2.85, 43.48], [-16.4, 2.86, 40.39], [-18.56, 5.74, 40.41], [-16.41, 5.73, 37.31], [-18.56, 2.85, 37.31], [-16.41, 2.85, 34.24], [-18.56, 5.73, 34.24], [-16.5, 5.72, 31.17], [-18.55, 2.86, 31.24], [-16.47, 2.85, 27.97], [-18.49, 5.72, 28.2]], "relaxed_positions_A": [[-16.03, 4.85, 6.96], [-13.35, 0.91, 6.96], [-13.98, 4.69, 6.92], [-11.29, 1.07, 6.92], [-13.43, 3.81, 8.48], [-16.12, 1.95, 8.48], [-11.55, 3.65, 8.46], [-14.24, 2.11, 8.46], [-16.11, 4.75, 10.14], [-13.43, 1.01, 10.14], [-13.93, 4.67, 10.15], [-11.25, 1.1, 10.15], [-13.41, 3.81, 11.78], [-16.09, 1.96, 11.78], [-11.53, 3.65, 11.78], [-14.22, 2.11, 11.78], [-16.1, 4.75, 13.42], [-13.42, 1.01, 13.42], [-13.92, 4.67, 13.42], [-11.24, 1.09, 13.42], [-13.41, 3.81, 15.07], [-16.09, 1.96, 15.07], [-11.53, 3.65, 15.07], [-14.22, 2.11, 15.07], [-16.1, 4.75, 16.71], [-13.42, 1.01, 16.71], [-13.92, 4.67, 16.71], [-11.24, 1.09, 16.71], [-13.41, 3.81, 18.36], [-16.09, 1.96, 18.36], [-11.53, 3.65, 18.36], [-14.22, 2.11, 18.36], [-16.1, 4.75, 20.0], [-13.42, 1.01, 20.0], [-13.92, 4.67, 20.0], [-11.24, 1.09, 20.0], [-13.4, 3.81, 21.64], [-16.08, 1.98, 21.6], [-11.51, 3.67, 21.66], [-14.21, 2.11, 21.66], [-16.09, 4.8, 23.38], [-13.44, 1.06, 23.41], [-13.92, 4.73, 23.25], [-11.27, 1.07, 23.22], [-13.4, 3.78, 24.83], [-16.01, 2.19, 24.57], [-11.6, 3.61, 24.98], [-14.29, 2.2, 24.97], [-10.67, 4.85, 6.96], [-7.98, 0.91, 6.96], [-8.61, 4.69, 6.92], [-5.93, 1.07, 6.92], [-8.06, 3.81, 8.48], [-10.75, 1.95, 8.48], [-6.18, 3.65, 8.46], [-8.87, 2.11, 8.46], [-10.75, 4.75, 10.14], [-8.06, 1.01, 10.14], [-8.56, 4.67, 10.15], [-5.88, 1.1, 10.15], [-8.04, 3.81, 11.78], [-10.73, 1.96, 11.78], [-6.16, 3.65, 11.78], [-8.85, 2.11, 11.78], [-10.73, 4.75, 13.42], [-8.05, 1.01, 13.42], [-8.55, 4.67, 13.42], [-5.87, 1.09, 13.42], [-8.04, 3.81, 15.07], [-10.73, 1.96, 15.07], [-6.16, 3.65, 15.07], [-8.85, 2.11, 15.07], [-10.73, 4.75, 16.71], [-8.05, 1.01, 16.71], [-8.55, 4.67, 16.71], [-5.87, 1.09, 16.71], [-8.04, 3.81, 18.36], [-10.73, 1.96, 18.36], [-6.16, 3.65, 18.36], [-8.85, 2.11, 18.36], [-10.73, 4.75, 20.0], [-8.05, 1.01, 20.0], [-8.55, 4.67, 20.0], [-5.87, 1.09, 20.0], [-8.03, 3.78, 21.6], [-10.72, 1.96, 21.61], [-6.15, 3.65, 21.67], [-8.83, 2.07, 21.68], [-10.78, 4.77, 23.39], [-8.03, 0.95, 23.38], [-8.6, 4.66, 23.23], [-5.85, 1.03, 23.27], [-7.98, 3.56, 24.57], [-10.65, 2.15, 24.59], [-6.25, 3.54, 24.98], [-8.91, 2.08, 24.98], [-5.3, 4.85, 6.96], [-2.61, 0.91, 6.96], [-3.24, 4.69, 6.92], [-0.56, 1.07, 6.92], [-2.69, 3.81, 8.48], [-5.38, 1.95, 8.48], [-0.81, 3.65, 8.46], [-3.5, 2.11, 8.46], [-5.38, 4.75, 10.14], [-2.69, 1.01, 10.14], [-3.19, 4.67, 10.15], [-0.51, 1.1, 10.15], [-2.67, 3.81, 11.78], [-5.36, 1.96, 11.78], [-0.8, 3.65, 11.78], [-3.48, 2.11, 11.78], [-5.36, 4.75, 13.42], [-2.68, 1.01, 13.42], [-3.18, 4.67, 13.42], [-0.5, 1.09, 13.42], [-2.67, 3.81, 15.07], [-5.36, 1.96, 15.07], [-0.8, 3.65, 15.07], [-3.48, 2.11, 15.07], [-5.36, 4.75, 16.71], [-2.68, 1.01, 16.71], [-3.18, 4.67, 16.71], [-0.5, 1.09, 16.71], [-2.67, 3.81, 18.36], [-5.36, 1.96, 18.36], [-0.8, 3.65, 18.36], [-3.48, 2.11, 18.36], [-5.36, 4.75, 20.0], [-2.68, 1.01, 20.0], [-3.18, 4.67, 20.0], [-0.5, 1.09, 20.0], [-2.67, 3.8, 21.6], [-5.36, 1.94, 21.64], [-0.78, 3.68, 21.67], [-3.47, 2.09, 21.66], [-5.39, 4.69, 23.43], [-2.75, 0.99, 23.38], [-3.2, 4.69, 23.22], [-0.55, 1.09, 23.23], [-2.58, 3.61, 24.58], [-5.33, 1.97, 24.84], [-0.84, 3.67, 24.99], [-3.52, 2.16, 24.97], [-21.4, 4.85, 6.96], [-18.72, 0.91, 6.96], [-19.35, 4.69, 6.92], [-16.66, 1.07, 6.92], [-18.8, 3.81, 8.48], [-0.01, 1.95, 8.48], [-16.92, 3.65, 8.46], [-19.6, 2.11, 8.46], [-0.01, 4.75, 10.14], [-18.8, 1.01, 10.14], [-19.3, 4.67, 10.15], [-16.61, 1.1, 10.15], [-18.78, 3.81, 11.78], [-21.46, 1.96, 11.78], [-16.9, 3.65, 11.78], [-19.58, 2.11, 11.78], [-21.47, 4.75, 13.42], [-18.78, 1.01, 13.42], [-19.29, 4.67, 13.42], [-16.6, 1.09, 13.42], [-18.78, 3.81, 15.07], [-21.46, 1.96, 15.07], [-16.9, 3.65, 15.07], [-19.58, 2.11, 15.07], [-21.47, 4.75, 16.71], [-18.78, 1.01, 16.71], [-19.29, 4.67, 16.71], [-16.6, 1.09, 16.71], [-18.78, 3.81, 18.36], [-21.46, 1.96, 18.36], [-16.9, 3.65, 18.36], [-19.58, 2.11, 18.36], [-21.47, 4.75, 20.0], [-18.78, 1.01, 20.0], [-19.29, 4.67, 20.0], [-16.6, 1.09, 20.0], [-18.77, 3.8, 21.61], [-21.46, 1.97, 21.61], [-16.89, 3.68, 21.68], [-19.57, 2.09, 21.67], [-0.03, 4.8, 23.37], [-18.81, 0.99, 23.39], [-19.33, 4.69, 23.24], [-16.65, 1.09, 23.22], [-18.73, 3.62, 24.63], [-21.42, 2.17, 24.6], [-16.98, 3.65, 24.96], [-19.67, 2.13, 24.99], [-20.71, 5.74, 43.41], [-1.38, 2.85, 43.43], [-20.7, 2.86, 40.34], [-1.38, 5.74, 40.36], [-20.71, 5.74, 37.26], [-1.38, 2.85, 37.26], [-20.71, 2.85, 34.19], [-1.38, 5.74, 34.19], [-20.7, 0.0, 31.08], [-1.39, 2.9, 31.2], [-20.72, 2.95, 28.05], [-1.43, 0.12, 28.16], [-3.53, 5.74, 43.41], [-5.68, 2.85, 43.43], [-3.52, 2.86, 40.34], [-5.68, 5.74, 40.36], [-3.53, 5.74, 37.26], [-5.68, 2.85, 37.26], [-3.53, 2.85, 34.19], [-5.68, 5.74, 34.19], [-3.45, 0.02, 31.16], [-5.68, 2.88, 30.97], [-3.47, 2.98, 28.02], [-5.73, 0.49, 26.83], [-7.82, 5.74, 43.41], [-9.97, 2.85, 43.43], [-7.82, 2.86, 40.34], [-9.97, 5.74, 40.36], [-7.82, 5.74, 37.26], [-9.97, 2.85, 37.26], [-7.82, 2.85, 34.19], [-9.97, 5.74, 34.19], [-7.86, 5.73, 31.17], [-9.98, 2.82, 31.23], [-7.94, 2.83, 28.0], [-9.97, 5.64, 28.26], [-12.12, 5.74, 43.41], [-14.27, 2.85, 43.43], [-12.11, 2.86, 40.34], [-14.27, 5.74, 40.36], [-12.12, 5.74, 37.26], [-14.26, 2.85, 37.26], [-12.12, 2.85, 34.19], [-14.26, 5.74, 34.19], [-12.08, 5.69, 31.17], [-14.27, 2.82, 30.97], [-12.06, 2.64, 28.0], [-14.08, 5.19, 26.8], [-16.41, 5.74, 43.41], [-18.56, 2.85, 43.43], [-16.41, 2.86, 40.34], [-18.56, 5.74, 40.36], [-16.41, 5.74, 37.26], [-18.56, 2.85, 37.26], [-16.41, 2.85, 34.19], [-18.56, 5.74, 34.19], [-16.49, 5.72, 31.16], [-18.55, 2.86, 31.18], [-16.46, 2.86, 28.0], [-18.5, 5.72, 28.1]], "largest_force_eV_per_A": 0.053}, "notes_on_the_results": {"warnings": ["The joined cell has rearranged, moving an atom of Br in CsBr by 1.4 Å, and another search could end elsewhere."]}, "run_times": ["structure search with the learned potential PET-MAD and D3 (252 atoms): 568 s on 16 vCPUs (AMD EPYC).", "r²SCAN+rVV10 potentials and edges of a bulk crystal in our DFT code, 2 runs (2 to 8 atoms): 4 to 5 s each on 16 vCPUs (AMD EPYC, Intel Xeon).", "HSE06 band edges of a bulk crystal in our DFT code, 2 runs (2 to 8 atoms): 6 to 9 s each on 16 vCPUs (AMD EPYC).", "r²SCAN+rVV10 relaxation of a slab in our DFT code, 5 runs (60 to 252 atoms): 51 to 1,111 s each on 16 vCPUs (AMD EPYC, Intel Xeon).", "r²SCAN+rVV10 single point of a slab in our DFT code, 5 runs (60 to 252 atoms): 52 to 1,120 s each on 16 vCPUs (Intel Xeon)."]}